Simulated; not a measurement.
{"material": "P6₄22 TaSi₂(10-10) on Pm-3m SrTiO₃(110)", "family": "metals on semiconductors and insulators", "design": {"substrate": "SrTiO3", "film": "TaSi2", "fit": 1}, "method": "One abrupt interface between two stoichiometric slabs in vacuum, at 0 K, with the film strained to the substrate. Indices are on the axes of each space group's standard setting. Each crystal was relaxed beforehand in r²SCAN+rVV10 in VASP. The learned potential PET-MAD ranked its faces and endings, and with D3 chose the arrangement, and but for magnetic metals and some other magnets set the film's thinning and inner displacements and each slab's far face, which DFT holds as they are. r²SCAN+rVV10 in our DFT code (PAW, 480 eV, dipole correction) relaxed up to 6 Å on each side of the interface, and the same atoms of each slab alone, for up to three pairs of endings. The values are those of the pair with the highest work of separation less the cost of its two cuts, which is the potential's less what the bare slabs gain in DFT. Band edges are those of the unstrained bulk crystals in HSE06, plus any spin–orbit shift from r²SCAN in VASP, lined up by the atoms' potentials in each slab's middle, and followed to the interface along any field there.", "check_against_measurements": {"summary": "The barriers were compared with published measurements on 249 pairs, whatever face was measured and with a pair's two barriers related by its measured gap, and were 0.45 eV off for electrons and 0.53 for holes (root mean square), with the largest misses on wide gaps. Their differences between two substrates under one metal beat predicting none, though for electrons only narrowly without the gaps of over 5 eV, but those between two metals on one substrate didn't: they were 0.44 eV off against 0.38, though 70% of those measured at 0.2 eV or more had the right sign. The works were compared with those of 62 pairs, mostly from liquid drops on ceramics or glass and then raised by 28% (the median by which the solid metals' calculated surface energies exceed their liquids' measured surface tensions), and were 0.76 J/m² too high on average, most of all on nitrides, SiC and diamond, and their differences were worse than predicting none (1.04 against 0.54 J/m²). The dipole is unchecked. Where two metals' barriers were calculated to differ by 0.65 eV or more, the measured difference was typically a third of that, so a ranking of metals is the calculation's, and may not hold in real contacts. The 25 electron barriers that were calculated at 0.6 eV or less, with 1.5 eV or more for holes, were 0.5 eV too low on average. About a fifth of the library was added after this comparison: most of its magnets, ordered alloys and semimetals, every crystal of over 24 atoms, and those with Pr, Nd or a noble gas. Eleven electron barriers with those metals, seven of them Cr's, were then 0.77 eV off, or 0.43 without Cr on BN, which was 2.2 eV too low. Three more were stopped unfinished.", "properties": {"electron barrier": {"bar": "missed, with an error in a change of substrate of 0.63 eV, against a bar of 0.40 and 1.31 for predicting no change", "least_change_taken_as_resolved": "0.65 eV"}, "hole barrier": {"bar": "missed, with an error in a change of substrate of 0.80 eV, against a bar of 0.40 and 1.71 for predicting no change", "least_change_taken_as_resolved": "0.8 eV"}}, "failed": {"a barrier's change between two metals on one substrate": "an error of 0.44 eV, against a bar of 0.40 and 0.38 for predicting no change", "work of separation": "an error in a change of 1.04 J/m², against a bar of 0.45 and 0.54 for predicting no change"}}, "known_limit": "Against measurements of liquid metals on crystals with a gap, this method's works of separation did worse than predicting no change. They are those of ideal, clean faces, and can be many times the measured ones, above all on diamond, SiC and nitrides.", "warnings": ["Nothing tests how far the two crystals would react in time, or whether this interface could be grown. Other faces, endings or oxygen contents can give very different values."], "caution": "Some of these results are doubtful; see the notes after them.", "substrate": {"formula": "SrTiO3", "space_group": "Pm-3m", "lattice_lengths_A": [3.902, 3.902, 3.902], "face": "(110)", "cells_in_the_ending": 1, "outer_planes_before_relaxing": "O, SrTiO at 1.4 Å, O₂ at 2.8 Å (the cut goes through a plane of O₂, and leaves it partly filled, with O)", "on_the_relaxed_bare_face": "each element's outermost atom lies at a depth of 0.0 Å for O, 1.0 Å for Ti and 1.0 Å for Sr", "hse06_gap_eV": 3.34, "r2scan_rvv10_gap_without_spin_orbit_coupling_eV": 2.27, "spin_orbit_coupling_included": true, "bare_ionisation_energy_eV": 7.16, "bare_electron_affinity_eV": 3.83}, "film": {"formula": "TaSi2", "space_group": "P6_422", "lattice_lengths_A": [4.767, 4.767, 6.553], "face": "(10-10)", "cells_in_the_ending": 1, "outer_planes_before_relaxing": "Ta, Si₂ at 0.7 Å, Si at 1.3 Å, Ta₂ at 2.1 Å", "on_the_relaxed_bare_face": "each element's outermost atom lies at a depth of 0.0 Å for Ta and 0.4 Å for Si", "note": "The lattice lengths are the unstrained crystal's, and the bare levels the strained film's.", "bare_work_function_eV": 3.86}, "fit": "2 cells of TaSi₂(10-10) on 3 of SrTiO₃(110), with [0001] along [1-11], in 64.6 Å² and 159 atoms; the film is strained by +3.1% and +0.2% in the plane and −0.5% along its normal", "values": {"electron_barrier_eV": 0.1, "hole_barrier_eV": 3.24, "work_of_separation_J_per_m2": 1.95, "shortest_distance_across_A": 1.7, "interface_dipole_eV": -0.07}, "standard_errors": {"electron_barrier_eV": 0.2, "hole_barrier_eV": 0.2, "interface_dipole_eV": 0.2}, "definitions": {"electron_barrier_eV": "The substrate's conduction edge less the Fermi level.", "hole_barrier_eV": "The Fermi level less the substrate's valence edge.", "work_of_separation_J_per_m2": "The energy to part the interface into two relaxed slabs, with the film still strained.", "shortest_distance_across_A": "The shortest distance between an atom of the substrate and one of the film.", "interface_dipole_eV": "How far joining raises the film's levels against the substrate's, from where a common vacuum level puts them.", "standard_errors": "Rough allowances for tied endings, a field in a slab, charge in r²SCAN's bands or a semimetal's gap on the k-mesh. They aren't statistical, and leave out the method's own error."}, "search": ["the learned potential PET-MAD, with D3's dispersion, relaxed 32 placings of 2 pairs of endings, and has a work of separation of 2.13 J/m² for this one", "SrTiO₃ ends, before relaxing and in one cell of its face, in O, SrTiO at 1.4 Å, O₂ at 2.8 Å (the cut goes through a plane of O₂, and leaves it partly filled, with O)", "TaSi₂ ends, before relaxing and in one cell of its face, in Ta, Si₂ at 0.7 Å, Si at 1.3 Å, Ta₂ at 2.1 Å", "TaSi₂ is chiral, and the search may have laid it in either hand"], "other_endings": ["in the same DFT with TaSi₂ ending in Si₂, Si at 0.7 Å, Ta₂ at 1.4 Å, Si at 2.2 Å, which ranks 0.14 J/m² behind: electron barrier 0.15 eV, hole barrier 3.18 eV, dipole +0.46 eV and work of separation 1.80 J/m², with a bare work function of 4.44 eV for TaSi₂ and Si–O nearest across (its joined cell's furthest atom, of O, moved 0.42 Å; less sure, for charge in r²SCAN's own bands)"], "bonding": "shortest distance across 1.70 Å (Si–O, the film's atom first); contacts within 1.17 times their covalent radii and 0.7 Å of both atoms' shortest: Si–O 3.1 per nm² at 1.70–1.74 Å, Ta–O 4.6 per nm² at 1.93–2.34 Å, Si–Ti 3.1 per nm² at 3.05–3.16 Å, Si–Sr 1.5 per nm² at 3.38 Å, Ta–Sr 1.5 per nm² at 4.19 Å", "structure": {"cell_A": [[3.902, 5.518, 0.0], [-7.804, 5.518, 0.0], [0.0, 0.0, 44.8]], "symbols": "O Sr Ti O O O Sr Ti O O O Sr Ti O O O Sr Ti O O O Sr Ti O O O Sr Ti O O O Sr Ti O O O Sr Ti O O O Sr Ti O O O Sr Ti O O O Sr Ti O O O Sr Ti O O O Sr Ti O O O Sr Ti O O O Sr Ti O O O Sr Ti O O O Sr Ti O O O Sr Ti O O O Sr Ti O O O Sr Ti O O O Sr Ti O O Si Si Si Ta Ta Si Si Si Ta Si Si Si Ta Ta Si Si Si Ta Si Si Si Ta Ta Si Si Si Ta Si Si Si Ta Ta Si Si Si Ta Si Si Si Ta Ta Si Si Si Ta Si Si Si Ta Ta Si Si Si Ta", "substrate_atoms": 105, "positions_from_the_learned_potential_A": [[-5.85, 4.44, 6.83], [-3.9, 5.59, 7.91], [-1.95, 8.55, 7.86], [-3.9, 8.12, 7.74], [-1.95, 6.72, 9.15], [-1.95, 9.48, 9.41], [-3.9, 8.31, 10.68], [-1.95, 5.58, 10.64], [-3.9, 5.5, 10.64], [-5.85, 4.14, 12.03], [-1.95, 6.9, 12.03], [-3.9, 5.52, 13.41], [-1.95, 8.28, 13.41], [-3.9, 8.28, 13.41], [-1.95, 6.9, 14.79], [-5.85, 4.14, 14.79], [-3.9, 8.28, 16.17], [-1.95, 5.52, 16.17], [-3.9, 5.52, 16.17], [-5.85, 4.14, 17.55], [-1.95, 6.9, 17.55], [-3.9, 5.52, 18.93], [-1.95, 8.28, 18.93], [-3.9, 8.28, 18.93], [-1.94, 6.96, 20.41], [-5.86, 4.18, 20.28], [-3.88, 8.28, 21.59], [-1.91, 5.51, 21.69], [-3.91, 5.53, 21.69], [-1.95, 9.49, 22.98], [-1.93, 6.69, 23.29], [-4.05, 5.44, 24.12], [-1.93, 8.25, 24.38], [-3.89, 8.09, 24.37], [-5.85, 4.25, 25.64], [1.95, 4.44, 6.83], [0.0, 0.07, 7.91], [1.95, 3.03, 7.86], [0.0, 2.6, 7.74], [-5.85, 6.72, 9.15], [1.95, 3.96, 9.41], [0.0, 2.79, 10.68], [-5.85, 5.58, 10.64], [-3.9, 11.02, 10.64], [1.95, 4.14, 12.03], [-5.85, 6.9, 12.03], [0.0, 0.0, 13.41], [1.95, 2.76, 13.41], [0.0, 2.76, 13.41], [-5.85, 6.9, 14.79], [1.95, 4.14, 14.79], [0.0, 2.76, 16.17], [-5.85, 5.52, 16.17], [0.0, 0.0, 16.17], [1.95, 4.14, 17.55], [-5.85, 6.9, 17.55], [0.0, 0.0, 18.93], [1.95, 2.76, 18.93], [0.0, 2.76, 18.93], [-5.87, 6.93, 20.39], [1.93, 4.17, 20.33], [-0.01, 2.76, 21.63], [-5.91, 5.49, 21.63], [-3.91, 10.97, 21.71], [1.89, 4.05, 23.07], [-6.02, 6.74, 23.26], [-3.92, 10.98, 24.55], [-5.73, 8.25, 24.34], [0.03, 2.85, 24.83], [2.16, 4.02, 25.83], [-1.95, 4.44, 6.83], [0.0, 5.59, 7.91], [-1.95, 3.03, 7.86], [0.0, 8.12, 7.74], [1.95, 6.72, 9.15], [-1.95, 3.96, 9.41], [-3.9, 2.79, 10.68], [1.95, 5.58, 10.64], [0.0, 5.5, 10.64], [-1.95, 4.14, 12.03], [-1.95, 1.38, 12.03], [0.0, 5.52, 13.41], [-1.95, 2.76, 13.41], [-3.9, 2.76, 13.41], [-1.95, 1.38, 14.79], [-1.95, 4.14, 14.79], [-3.9, 2.76, 16.17], [1.95, 5.52, 16.17], [0.0, 5.52, 16.17], [-1.95, 4.14, 17.55], [-1.95, 1.38, 17.55], [0.0, 5.52, 18.93], [-1.95, 2.76, 18.93], [-3.9, 2.76, 18.93], [-1.93, 1.44, 20.43], [-1.93, 4.19, 20.29], [-3.88, 2.75, 21.62], [1.95, 5.52, 21.71], [0.02, 5.57, 21.75], [-1.87, 3.97, 22.97], [2.07, 6.76, 23.36], [0.0, 5.5, 24.54], [-2.02, 2.81, 24.45], [0.02, 8.17, 24.38], [-2.26, 4.54, 25.52], [-4.95, 9.29, 37.97], [-5.62, 4.73, 37.97], [0.57, 2.86, 37.57], [-2.97, 8.11, 36.88], [0.21, 0.38, 36.88], [-5.28, 7.01, 36.23], [-5.68, 4.49, 35.45], [-4.88, 9.52, 35.45], [-3.33, 5.63, 34.84], [-3.06, 8.17, 34.19], [-7.51, 5.85, 34.19], [-5.28, 7.01, 33.58], [-4.96, 9.54, 32.83], [-5.61, 4.48, 32.83], [-3.33, 5.62, 32.12], [0.2, 0.38, 31.42], [-2.95, 8.12, 31.44], [-5.28, 7.0, 30.79], [2.82, 4.07, 30.15], [-5.59, 4.46, 30.13], [0.61, 2.84, 29.57], [-3.03, 8.15, 28.78], [0.26, 0.38, 28.66], [-5.2, 6.95, 27.7], [-5.52, 4.47, 27.29], [2.73, 4.02, 27.48], [-2.95, 5.49, 27.02], [-1.04, 6.53, 37.97], [-1.72, 1.97, 37.97], [-3.33, 5.62, 37.57], [0.93, 5.35, 36.88], [-3.69, 3.14, 36.88], [-1.38, 4.25, 36.23], [-1.78, 1.73, 35.45], [-0.98, 6.77, 35.45], [0.57, 2.87, 34.84], [0.84, 5.41, 34.19], [-3.6, 3.09, 34.19], [-1.38, 4.25, 33.58], [-1.06, 6.78, 32.83], [-1.71, 1.72, 32.83], [0.58, 2.86, 32.1], [-3.72, 3.13, 31.46], [0.94, 5.37, 31.42], [-1.38, 4.22, 30.84], [-1.1, 6.8, 30.13], [-1.66, 1.66, 30.12], [-3.33, 5.63, 29.62], [0.85, 5.39, 28.74], [-3.67, 3.13, 28.8], [-1.32, 3.96, 28.23], [-1.81, 1.63, 27.25], [-1.07, 7.1, 27.31], [0.52, 2.77, 26.84]], "relaxed_positions_A": [[-5.85, 4.44, 6.83], [-3.9, 5.59, 7.91], [-1.95, 8.55, 7.86], [-3.9, 8.12, 7.74], [-1.95, 6.72, 9.15], [-1.95, 9.48, 9.41], [-3.9, 8.31, 10.68], [-1.95, 5.58, 10.64], [-3.9, 5.5, 10.64], [-5.85, 4.14, 12.03], [-1.95, 6.9, 12.03], [-3.9, 5.52, 13.41], [-1.95, 8.28, 13.41], [-3.9, 8.28, 13.41], [-1.95, 6.9, 14.79], [-5.85, 4.14, 14.79], [-3.9, 8.28, 16.17], [-1.95, 5.52, 16.17], [-3.9, 5.52, 16.17], [-5.85, 4.14, 17.55], [-1.95, 6.9, 17.55], [-3.9, 5.52, 18.93], [-1.95, 8.28, 18.93], [-3.9, 8.28, 18.93], [-1.94, 6.97, 20.41], [-5.86, 4.19, 20.28], [-3.87, 8.28, 21.59], [-1.91, 5.51, 21.68], [-3.91, 5.53, 21.69], [-1.93, 9.5, 22.99], [-1.94, 6.7, 23.29], [-4.02, 5.44, 24.12], [-1.92, 8.25, 24.39], [-3.88, 8.15, 24.32], [-5.82, 4.26, 25.67], [1.95, 4.44, 6.83], [0.0, 0.07, 7.91], [1.95, 3.03, 7.86], [0.0, 2.6, 7.74], [-5.85, 6.72, 9.15], [1.95, 3.96, 9.41], [0.0, 2.79, 10.68], [-5.85, 5.58, 10.64], [-3.9, 11.02, 10.64], [1.95, 4.14, 12.03], [-5.85, 6.9, 12.03], [0.0, 0.0, 13.41], [1.95, 2.76, 13.41], [0.0, 2.76, 13.41], [-5.85, 6.9, 14.79], [1.95, 4.14, 14.79], [0.0, 2.76, 16.17], [-5.85, 5.52, 16.17], [0.0, 0.0, 16.17], [1.95, 4.14, 17.55], [-5.85, 6.9, 17.55], [0.0, 0.0, 18.93], [1.95, 2.76, 18.93], [0.0, 2.76, 18.93], [-5.87, 6.95, 20.41], [1.93, 4.19, 20.33], [-0.0, 2.76, 21.63], [-5.89, 5.49, 21.63], [-3.91, 10.98, 21.72], [1.88, 4.04, 23.07], [-5.99, 6.74, 23.29], [-3.89, 10.96, 24.52], [-5.72, 8.27, 24.33], [0.05, 2.82, 24.86], [2.17, 4.04, 25.83], [-1.95, 4.44, 6.83], [0.0, 5.59, 7.91], [-1.95, 3.03, 7.86], [0.0, 8.12, 7.74], [1.95, 6.72, 9.15], [-1.95, 3.96, 9.41], [-3.9, 2.79, 10.68], [1.95, 5.58, 10.64], [0.0, 5.5, 10.64], [-1.95, 4.14, 12.03], [-1.95, 1.38, 12.03], [0.0, 5.52, 13.41], [-1.95, 2.76, 13.41], [-3.9, 2.76, 13.41], [-1.95, 1.38, 14.79], [-1.95, 4.14, 14.79], [-3.9, 2.76, 16.17], [1.95, 5.52, 16.17], [0.0, 5.52, 16.17], [-1.95, 4.14, 17.55], [-1.95, 1.38, 17.55], [0.0, 5.52, 18.93], [-1.95, 2.76, 18.93], [-3.9, 2.76, 18.93], [-1.93, 1.45, 20.43], [-1.92, 4.2, 20.29], [-3.88, 2.76, 21.62], [1.96, 5.53, 21.7], [0.03, 5.59, 21.75], [-1.84, 3.97, 22.99], [2.1, 6.76, 23.37], [-0.01, 5.52, 24.51], [-2.01, 2.81, 24.46], [0.03, 8.17, 24.34], [-2.24, 4.51, 25.55], [-5.0, 9.27, 38.03], [-5.67, 4.71, 38.03], [0.51, 2.85, 37.63], [-3.03, 8.09, 36.94], [0.15, 0.36, 36.94], [-5.34, 6.99, 36.29], [-5.74, 4.47, 35.51], [-4.94, 9.51, 35.51], [-3.39, 5.61, 34.9], [-3.12, 8.15, 34.25], [-7.56, 5.83, 34.25], [-5.34, 6.99, 33.64], [-5.01, 9.52, 32.89], [-5.66, 4.46, 32.89], [-3.39, 5.61, 32.18], [0.14, 0.34, 31.45], [-3.01, 8.13, 31.47], [-5.33, 6.99, 30.85], [2.74, 4.03, 30.17], [-5.63, 4.45, 30.16], [0.54, 2.81, 29.62], [-3.09, 8.14, 28.8], [0.21, 0.34, 28.69], [-5.24, 6.92, 27.66], [-5.49, 4.45, 27.32], [2.66, 4.04, 27.5], [-2.96, 5.5, 27.04], [-1.1, 6.51, 38.03], [-1.77, 1.95, 38.03], [-3.39, 5.6, 37.63], [0.87, 5.33, 36.94], [-3.75, 3.12, 36.94], [-1.44, 4.23, 36.29], [-1.84, 1.71, 35.51], [-1.03, 6.75, 35.51], [0.51, 2.85, 34.9], [0.79, 5.39, 34.25], [-3.66, 3.07, 34.25], [-1.44, 4.23, 33.64], [-1.11, 6.76, 32.89], [-1.76, 1.7, 32.89], [0.52, 2.84, 32.17], [-3.77, 3.1, 31.48], [0.88, 5.36, 31.46], [-1.43, 4.21, 30.88], [-1.18, 6.78, 30.15], [-1.73, 1.66, 30.14], [-3.39, 5.63, 29.67], [0.78, 5.36, 28.77], [-3.74, 3.12, 28.83], [-1.37, 3.91, 28.25], [-1.81, 1.59, 27.24], [-1.15, 7.16, 27.25], [0.49, 2.77, 26.85]], "largest_force_eV_per_A": 0.076}, "notes_on_the_results": {"warnings": ["SrTiO₃'s bare levels, and so the dipole, are those of its partly filled plane, and may be far from a real surface's. So may the line-up, where the crystals hardly bond.", "The Fermi level has reached r²SCAN's own conduction band, whose carriers hold it back, so the barriers are less sure. The edges are read just behind the relaxed atoms."]}, "run_times": ["structure search with the learned potential PET-MAD and D3 (159 atoms): 326 s on 16 vCPUs (Intel Xeon).", "r²SCAN+rVV10 potentials and edges of a bulk crystal in our DFT code (5 atoms): 4 s on 16 vCPUs (AMD EPYC).", "HSE06 band edges of a bulk crystal in our DFT code (5 atoms): 5 s on 16 vCPUs (Intel Xeon).", "r²SCAN+rVV10 relaxation of a slab in our DFT code, 5 runs (54 to 159 atoms): 83 to 499 s each on 16 vCPUs (AMD EPYC, Intel Xeon).", "r²SCAN+rVV10 single point of a slab in our DFT code, 5 runs (54 to 159 atoms): 37 to 468 s each on 16 vCPUs (AMD EPYC)."]}